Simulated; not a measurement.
{"series": "Adsorption of NHx on Ge(100)-(2×1), with one Cl on each dimer atom", "what_changes": "the number of H", "about": "These values are gathered from the members' own records, and the series may have further members that aren't given here. A pair of members is compared in the methods that have both. The methods disagree on it if two put it in opposite orders, each by more than any stated margin, and it's otherwise too close to tell if one is within that margin. Signs are counted likewise. A percentage is null where the mean size is within the margin. Agreement between methods doesn't show that they're right.", "quantities": [{"quantity": "adsorption energy, in eV", "methods_and_checks": ["Plane-wave PAW DFT, with one adsorbate in a periodic slab's cell. A learned potential proposed the poses, r²SCAN+rVV10 relaxed the best, and the other functionals took its lowest structure, which they relaxed again on metals and left as it was elsewhere, so another form may be lower in them. Each value is for the lowest structure found in which the adsorbate stays whole, counted from the clean slab and the free adsorbate, and is negative for binding. A member that reacted in every start, or in effect in its lowest structure, is missing. Reactions weren't searched for and no barrier was calculated, so a member with no remark on a lower product may be only metastable too. Members can also differ in their cell, as each one's coverage shows, and unlike surfaces in their slab's thickness and in how fully they're ended."], "members": [{"member": "N", "note": "0.8 per nm²; N bonded to the surface's Ge at 1.89 Å, with 1 Ge–Ge bond of the slab opened, reaching below the outermost atoms; its class is unchecked against measurements; its own record has a doubt", "r²SCAN+rVV10": -3.49, "rev-vdW-DF2": -4.04, "RPBE-D3": -3.66, "HSE06-D3": -3.31, "ωB97M-V": -3.38}, {"member": "NH2", "note": "0.8 per nm²; N bonded to the surface's Ge at 1.83 Å, with 1 Ge–Ge bond of the slab opened, reaching below the outermost atoms; the search also met a lower product of a reaction, at -1.98 eV in r²SCAN+rVV10; that product may have a partly filled band, so its energy may depend more than usual on the coverage; its class is unchecked against measurements; its own record has a doubt", "r²SCAN+rVV10": -1.62, "rev-vdW-DF2": -1.73, "RPBE-D3": -1.47, "HSE06-D3": -1.6, "ωB97M-V": -1.76}, {"member": "NH3", "note": "0.8 per nm²; N partly bonded to the surface's Ge at 2.44 Å, hydrogen-bonded, reaching below the outermost atoms; its class is unchecked against measurements", "r²SCAN+rVV10": -0.46, "rev-vdW-DF2": -0.41, "RPBE-D3": -0.34, "HSE06-D3": -0.42, "ωB97M-V": -0.44}], "agreement": {"margin": 0.05, "all methods": {"on_each_member's_sign": {"agree": 3, "disagree": 0}, "on_each_pair's_order": {"agree": 3, "disagree": 0}}, "rev-vdW-DF2 against r²SCAN+rVV10": {"on_each_member's_sign": {"agree": 3, "disagree": 0}, "on_each_pair's_order": {"agree": 3, "disagree": 0}, "mean_difference": -0.203, "mean_absolute_difference_as_percent_of_the_mean_size": 12.7, "mean_absolute_difference_in_changes_between_members_as_percent_of_their_mean_size": 19.8}, "RPBE-D3 against r²SCAN+rVV10": {"on_each_member's_sign": {"agree": 3, "disagree": 0}, "on_each_pair's_order": {"agree": 3, "disagree": 0}, "mean_difference": 0.0333, "mean_absolute_difference_as_percent_of_the_mean_size": 7.9, "mean_absolute_difference_in_changes_between_members_as_percent_of_their_mean_size": 10.6}, "HSE06-D3 against r²SCAN+rVV10": {"on_each_member's_sign": {"agree": 3, "disagree": 0}, "on_each_pair's_order": {"agree": 3, "disagree": 0}, "mean_difference": 0.08, "mean_absolute_difference_as_percent_of_the_mean_size": 4.3, "mean_absolute_difference_in_changes_between_members_as_percent_of_their_mean_size": 5.3}, "ωB97M-V against r²SCAN+rVV10": {"on_each_member's_sign": {"agree": 3, "disagree": 0}, "on_each_pair's_order": {"agree": 3, "disagree": 0}, "mean_difference": -0.00333, "mean_absolute_difference_as_percent_of_the_mean_size": 4.8, "mean_absolute_difference_in_changes_between_members_as_percent_of_their_mean_size": 8.3}}}]}